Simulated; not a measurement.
{"formula": "Cs6OsP4", "space_group": "P6_3mc", "property": "Bader charges", "method": {"name": "r²SCAN+rVV10, with Bader's analysis of the density", "program": "our DFT code", "known_error": "In our tests on over 100 crystals, our DFT code's and VASP's mean charges of an element differed by 0.01 e in the median, and by about 0.3 e at most, in perchlorates, where our DFT code's match a calculation with all the electrons."}, "notes": ["Sites are numbered by element in the order of the structure's list, and are given only where an element's atoms differ by 0.05 e or more.", "A Bader charge is not an oxidation state: in a salt it's usually smaller, and in an alloy it also counts how the atoms share the space.", "Our own script averages the atoms' charges, and gives any maximum of the density on a bond between two like atoms of a non-metal or metalloid to those atoms.", "Electrons between the atoms, as in an electride, count as an atom's unless the density has a maximum there.", "The values leave out spin–orbit coupling.", "The remaining notes are on the crystal's structure and ground state.", "The magnetic orders were compared without spin–orbit coupling, which is strong on Os, and can change which is lowest.", "r²SCAN+rVV10 can give a metal moments that are too large, or that the real one lacks, and can choose the wrong order."], "values": {"mean_charges_e": {"Cs": 0.67, "Os": 0.01, "P": -1.0}, "charges_of_unlike_sites_e": {"Cs1": 0.64, "Cs2": 0.7}, "mean_basin_volumes_Å3": {"Cs": 42.1, "Os": 21.1, "P": 36.9}}, "structure": {"cell": {"a": 10.638, "c": 8.591}, "sites": [["Cs", "6c", 0.1441, 0.8559, 0], ["Cs", "6c", 0.4627, 0.5373, 0.3109], ["Os", "2b", "1/3", "2/3", 0.7087], ["P", "2b", "1/3", "2/3", 0.9713], ["P", "6c", 0.2173, 0.7827, 0.6266]], "relaxed_in": "r²SCAN+rVV10", "starting_structure": "a guess, made by putting other elements into another crystal's structure, and relaxing or resizing it with learned potentials"}, "ground_state": {"method": "r²SCAN+rVV10", "program": "our DFT code", "energy_above_hull_meV_per_atom": 26, "magnetic_order": "antiferromagnetic"}, "run_times": {"this_property": ["Our DFT code, r²SCAN+rVV10 single point with Bader charges (44 atoms, 108 k-points, spin-polarised): 8.8 min on 16 vCPUs (AMD EPYC)."]}}